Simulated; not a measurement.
{"material": "amorphous As₄₇Ga₈Si₅Se₃₂Te₈", "family": "chalcogenide glasses", "design": {"Ge": 0, "As": 47, "Sb": 0, "Si": 5, "Ga": 8, "chalcogens": {"Se": 80, "Te": 20}}, "nominal_atomic_percent": {"As": 47, "Ga": 8, "Si": 5, "Se": 32.0, "Te": 8.0}, "method": "One small cell of this glass, which a learned potential quenched from the melt. r²SCAN-D3 in the DFT code relaxed the atoms without spin, in a cell whose volume the potential had set, and HSE06 was run on the result. A gap lies between a cell's highest filled and lowest empty levels at Γ. The gap without tail states leaves about four orbitals per hundred atoms out of each band. The formation energy is from the elements' crystals, with no correction. The quench is many orders of magnitude faster than any real melt's, and the glass has no hydrogen or pores, so a deposited film may be denser or lighter. This composition may crystallise or unmix when it is really melted. In tests r²SCAN-D3 lowered the potential's resting cells by 20 to 75 meV/atom, so the potential's structures are approximate.", "check_against_measurements": "None of these values has been checked against measurements.", "atoms_in_the_cell": {"As": 38, "Ga": 6, "Se": 26, "Si": 4, "Te": 6}, "shows_crystalline_order": false, "formation_energy_ev_per_atom": -0.07, "r2scan_gap_ev": 0.836, "r2scan_gap_without_tail_states_ev": 1.386, "hse06_gap_ev": 1.24, "hse06_gap_without_tail_states_ev": 1.801, "relaxation": {"converged": true, "steps": 16, "energy_change_ev": -2.172, "largest_force_left_ev_per_angstrom": 0.05}, "structure_from_the_learned_potential": {"cubic_cell_side_angstrom": 13.236, "positions_angstrom": {"As": [[8.526, 11.74, 12.703], [8.129, 2.02, 2.659], [9.287, 10.228, 2.266], [10.16, 4.01, 10.727], [4.348, 10.872, 0.022], [10.191, 4.568, 0.919], [4.295, 2.385, 7.671], [0.249, 11.056, 7.255], [13.148, 12.615, 5.353], [6.12, 1.488, 6.258], [2.244, 5.644, 11.272], [10.701, 11.422, 0.617], [7.444, 13.034, 1.633], [12.207, 7.969, 0.878], [8.918, 7.888, 12.666], [3.835, 0.628, 6.01], [2.394, 10.388, 6.251], [8.333, 8.446, 10.351], [7.824, 8.241, 6.783], [8.05, 1.186, 10.695], [7.622, 9.696, 0.492], [4.725, 0.763, 9.498], [3.735, 12.216, 7.847], [7.061, 11.243, 8.872], [7.741, 10.731, 6.557], [10.155, 10.762, 7.155], [5.01, 8.809, 10.308], [6.442, 6.776, 10.341], [7.664, 3.645, 10.604], [7.556, 8.183, 4.303], [6.967, 0.435, 8.547], [4.92, 6.228, 3.734], [5.622, 0.919, 0.337], [4.025, 12.78, 1.615], [10.455, 8.112, 2.682], [13.131, 3.736, 2.836], [12.243, 9.113, 4.154], [10.301, 8.281, 6.905]], "Ga": [[3.61, 6.267, 7.866], [4.158, 7.299, 0.06], [1.795, 4.852, 5.572], [12.873, 5.519, 8.538], [13.039, 1.876, 12.832], [0.109, 1.968, 7.855]], "Se": [[7.301, 5.821, 3.879], [11.368, 11.361, 4.256], [2.866, 8.088, 11.297], [11.697, 0.517, 11.312], [12.071, 7.204, 10.111], [12.618, 4.205, 0.348], [1.28, 6.672, 7.172], [2.139, 1.819, 12.104], [9.489, 2.282, 0.679], [0.37, 3.537, 9.612], [0.383, 9.372, 2.192], [3.976, 9.099, 1.588], [6.156, 11.936, 3.254], [7.71, 4.164, 8.203], [11.448, 9.604, 12.454], [11.177, 4.919, 6.915], [2.108, 11.275, 12.36], [4.307, 4.967, 5.809], [0.925, 2.634, 5.701], [3.999, 4.85, 9.814], [1.173, 5.664, 3.389], [4.575, 8.479, 7.998], [3.056, 5.209, 0.235], [5.173, 8.434, 4.654], [0.215, 0.392, 1.506], [1.921, 11.712, 4.308]], "Si": [[9.761, 5.068, 8.653], [10.284, 1.714, 10.022], [10.046, 7.345, 9.105], [2.058, 0.033, 0.238]], "Te": [[9.598, 11.163, 9.743], [1.318, 12.895, 8.815], [5.806, 2.994, 1.901], [10.732, 4.639, 3.486], [10.801, 1.222, 7.62], [6.665, 6.346, 12.919]]}}, "structure_relaxed_by_dft": {"cubic_cell_side_angstrom": 13.236, "positions_angstrom": {"As": [[8.307, 11.476, 12.987], [8.617, 1.426, 2.796], [9.418, 10.074, 2.439], [10.04, 4.028, 10.612], [4.211, 10.964, 13.215], [10.073, 4.154, 0.811], [4.649, 2.202, 7.202], [0.193, 11.344, 7.43], [12.927, 12.753, 5.463], [6.69, 0.955, 6.467], [2.148, 5.775, 10.937], [10.639, 11.287, 0.657], [7.344, 12.741, 1.764], [12.342, 8.006, 1.05], [8.996, 7.749, 12.787], [4.459, 0.2, 5.745], [2.153, 10.469, 6.127], [8.373, 8.362, 10.483], [7.91, 8.309, 6.918], [8.14, 1.239, 10.441], [7.653, 9.34, 0.858], [4.514, 1.312, 9.489], [3.702, 11.904, 7.501], [7.172, 11.076, 9.233], [7.736, 10.805, 6.84], [10.244, 10.954, 7.394], [5.041, 8.765, 10.203], [6.472, 6.71, 10.297], [7.557, 3.628, 10.228], [7.529, 8.365, 4.465], [6.604, 0.227, 8.838], [4.885, 6.457, 3.732], [5.624, 0.986, 0.731], [3.863, 12.783, 1.676], [10.667, 8.045, 2.932], [13.137, 3.7, 2.788], [12.393, 9.378, 4.188], [10.39, 8.471, 7.008]], "Ga": [[3.638, 6.33, 7.764], [3.96, 7.361, 0.029], [1.717, 5.013, 5.408], [12.866, 5.584, 8.483], [13.054, 1.914, 12.777], [0.23, 2.156, 7.705]], "Se": [[7.25, 6.032, 3.776], [11.106, 11.437, 4.5], [2.896, 8.165, 11.148], [11.76, 0.605, 11.232], [12.125, 7.219, 10.11], [12.497, 4.217, 0.301], [1.294, 6.736, 7.09], [2.14, 1.947, 12.139], [9.462, 1.812, 0.586], [0.355, 3.614, 9.585], [0.281, 9.815, 2.094], [3.839, 9.181, 1.532], [6.457, 11.546, 3.46], [7.73, 4.228, 7.841], [11.152, 9.319, 12.564], [11.219, 4.948, 6.838], [2.006, 11.394, 12.278], [4.221, 5.063, 5.671], [1.057, 2.738, 5.514], [3.956, 4.843, 9.621], [0.985, 5.808, 3.26], [4.611, 8.527, 7.879], [2.6, 5.367, 0.028], [5.129, 8.638, 4.676], [0.12, 0.447, 1.449], [1.631, 11.921, 4.268]], "Si": [[9.703, 5.142, 8.5], [10.386, 1.789, 9.844], [10.081, 7.376, 9.111], [2.04, 0.122, 0.252]], "Te": [[9.67, 11.503, 9.987], [1.763, 13.219, 8.775], [6.187, 2.486, 2.868], [10.609, 4.24, 3.415], [10.988, 1.28, 7.44], [6.347, 6.176, 12.853]]}}, "run_times": ["a learned potential's quench at 0.5 K/ps in LAMMPS, 4 melts to a run, 4 runs (400 atoms): 4,760 to 4,809 s each on 4 vCPUs (Intel Xeon).", "a learned potential's quench of 6 small cells in LAMMPS (81 atoms): 237 s on 4 vCPUs (AMD EPYC).", "r²SCAN-D3 relaxation, 6 runs (79 to 81 atoms): 88 to 478 s each on 16 vCPUs (AMD EPYC, Intel Xeon).", "r²SCAN-D3 single point, 6 runs (79 to 81 atoms): 9 to 26 s each on 16 vCPUs (AMD EPYC, Intel Xeon).", "HSE06 single point, 6 runs (79 to 81 atoms): 22 to 56 s each on 16 vCPUs (AMD EPYC, Intel Xeon)."]}